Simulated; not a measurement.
{"formula": "TcP2O7", "space_group": "P2_1", "property": "magnetic ground state among collinear orders", "method": {"name": "r²SCAN", "program": "dft", "known_error": "On insulators without a U in our tests, it told rightly whether a magnet has a net moment or is an antiferromagnet in 124 of 135, missed measured ordered moments by 0.4 μB on average, and gave an order to 9 of 22 that really have none. Its competing phases and elements may have used any of our builds. Put on one zero, their energies agreed within 0.13 meV per atom in nine of ten, but about one magnetic run in fifty ended in another state."}, "notes": ["The moments are spins alone, and a site's is that within a sphere whose radius is about 0.4 of its atom's shortest bond. That holds only a third to three quarters of a 4d or 5d ion's spin.", "A label such as O1 counts that element's sites, in the structure's order."], "caution": "Some of these results are doubtful; see the notes after them.", "values": {"magnetic_order": "antiferromagnetic", "kind_of_order_is_decided_in_this_method": true, "net_moment_μB_per_formula_unit": 0.0, "site_moments_μB": {"Tc": [1.72, -1.72], "O1": [0.04, -0.04], "O2": [0.05, -0.05], "O3": [0.04, -0.04], "O4": [0.04, -0.04], "O5": [0.04, -0.04], "O6": [0.04, -0.04]}, "list_of_orders": [{"order": "the ground state's order (spins opposed in all of the Tc–Tc pairs at 4.86 Å, all at 5.20 Å, all at 5.68 Å and all at 7.05 Å)", "energy_meV_per_magnetic_atom": -12.6}, {"order": "spins opposed in all of the Tc–Tc pairs at 4.86 Å, half at 5.20 Å, half at 5.68 Å and all at 7.05 Å", "energy_meV_per_magnetic_atom": -9.8}, {"order": "spins opposed in all of the Tc–Tc pairs at 4.86 Å, none at 5.20 Å, all at 5.68 Å and none at 7.05 Å", "energy_meV_per_magnetic_atom": -9.5}, {"order": "spins opposed in all of the Tc–Tc pairs at 4.86 Å, half at 5.20 Å, half at 5.68 Å and none at 7.05 Å", "energy_meV_per_magnetic_atom": -9.5}, {"order": "parallel spins", "energy_meV_per_magnetic_atom": 0}]}, "structure": {"cell": {"a": 4.862, "b": 8.048, "c": 7.046, "beta": 106.9}, "sites": [["Tc", "2a", 0.2176, 0, 0.2282], ["P", "2a", 0.2255, 0.7348, 0.6068], ["P", "2a", 0.3949, 0.3145, 0.0072], ["O", "2a", 0.0421, 0.1902, 0.3345], ["O", "2a", 0.141, 0.8379, 0.4202], ["O", "2a", 0.1661, 0.4477, 0.9591], ["O", "2a", 0.2757, 0.14, 0.0113], ["O", "2a", 0.4109, 0.8155, 0.1273], ["O", "2a", 0.4054, 0.5817, 0.595], ["O", "2a", 0.4164, 0.8573, 0.7721]], "relaxed_in": "r²SCAN", "starting_structure": "a guess, made by putting other elements into another crystal's structure, and relaxing or resizing it with learned potentials"}, "ground_state": {"method": "r²SCAN", "program": "dft", "energy_above_hull_meV_per_atom": 0}, "notes_on_the_results": {"notes": ["By their coarse meshes of k-points, the list's energies can be several meV off.", "Spins are opposed in all of the Tc–Tc pairs at 4.86 Å and in all at 5.20 Å. The spins form alternating (101) layers, 3.4 Å apart.", "This is the lowest state found from 13 collinear starts. The list's distances and energies, per Tc, are from rougher runs with fewer k-points, on the structure relaxed from parallel spins. With the full k-points, and relaxed only where that promised a gain, this state lies 12.6 meV per Tc below parallel spins. Relaxing this order promised next to no gain, so its structure is the one to which the parallel start relaxed. The list leaves out further states, from −9.4 up.", "Without a U, the gap in r²SCAN of a compound with moments on an open d shell can be several times too narrow."]}}